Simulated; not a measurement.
{"material": "P-3m1 CaMg₂N₂(0001) on F-43m CdSe(110)", "family": "junctions of semiconductors and insulators", "design": {"substrate": "CdSe F-43m", "film": "CaMg2N2", "fit": 1}, "method": "One abrupt interface between two stoichiometric slabs in vacuum, at 0 K, with the film strained to the substrate. Indices are on the axes of each space group's standard setting. Each crystal was relaxed beforehand in r²SCAN+rVV10 in VASP. The learned potential PET-MAD ranked its faces and endings, and with D3 chose the arrangement, and but for magnetic metals and some other magnets set the film's thinning and inner displacements and each slab's far face, which DFT holds as they are. r²SCAN+rVV10 in our DFT code (PAW, 480 eV, dipole correction) relaxed up to 6 Å on each side of the interface, and the same atoms of each slab alone, for up to three pairs of endings. The values are those of the pair with the highest work of separation less the cost of its two cuts, which is the potential's less what the bare slabs gain in DFT. Band edges are those of the unstrained bulk crystals in HSE06, plus any spin–orbit shift from r²SCAN in VASP, lined up by the atoms' potentials in each slab's middle, and followed to the interface along any field there.", "check_against_measurements": {"summary": "The valence offsets were compared with published measurements on 103 pairs, whatever face was measured, and the conduction offsets on 40, many of them derived from measured gaps. They were 0.91 and 0.93 eV off (root mean square). Half of the valence offsets were within 0.38 eV, but 19 missed by over 1 eV, and the worst by 3.9 eV. Sorted afterwards, those with a face that is said to be made neutral by a partly filled plane, or with a warning of a field, did no better than predicting no change, and those with a gap of over 6 eV were about 1.2 eV off. The work and the dipole are unchecked. About a fifth of the library was added after this comparison: most of its magnets, ordered alloys and semimetals, every crystal of over 24 atoms, and those with Pr, Nd or a noble gas.", "properties": {"valence offset": {"bar": "missed, with a mean error in a change of 0.92 eV, against a bar of 0.35 and 1.76 for predicting no change", "least_change_taken_as_resolved": "0.95 eV"}, "conduction offset": {"bar": "missed, with a mean error in a change of 0.70 eV, against a bar of 0.35 and 1.42 for predicting no change", "least_change_taken_as_resolved": "0.95 eV"}}}, "known_limit": "Our DFT code often warns that a k-mesh, which is shifted off Γ, lacks the crystal's symmetry. For 107 bulk crystals with that warning, the HSE06 gaps were within 0.1 eV of VASP's. Its effect on the slabs is untested.", "warnings": ["Nothing tests how far the two crystals would react in time, or whether this interface could be grown. Other faces, endings or oxygen contents can give very different values."], "caution": "Some of these results are doubtful; see the notes after them.", "substrate": {"formula": "CdSe", "space_group": "F-43m", "lattice_lengths_A": [6.111, 6.111, 6.111], "face": "(110)", "cells_in_the_ending": 1, "outer_planes_before_relaxing": "CdSe, CdSe at 2.2 Å", "on_the_relaxed_bare_face": "each element's outermost atom lies at a depth of 0.0 Å for Se and 0.7 Å for Cd", "hse06_gap_eV": 1.39, "r2scan_rvv10_gap_without_spin_orbit_coupling_eV": 1.01, "spin_orbit_coupling_included": true, "bare_ionisation_energy_eV": 6.18, "bare_electron_affinity_eV": 4.79}, "film": {"formula": "CaMg2N2", "space_group": "P-3m1", "lattice_lengths_A": [3.523, 3.523, 6.041], "face": "(0001)", "cells_in_the_ending": 1, "outer_planes_before_relaxing": "Mg, N at 0.6 Å, Ca at 2.2 Å", "on_the_relaxed_bare_face": "each element's outermost atom lies at a depth of 0.0 Å for Mg, 0.6 Å for N and 2.2 Å for Ca", "note": "The lattice lengths are the unstrained crystal's, and the bare levels the strained film's.", "hse06_gap_eV": 3.31, "r2scan_rvv10_gap_without_spin_orbit_coupling_eV": 2.78, "spin_orbit_coupling_included": false, "bare_ionisation_energy_eV": 3.69, "bare_electron_affinity_eV": 0.38}, "fit": "10 cells of CaMg₂N₂(0001) on 4 of CdSe(110), with [1-100] along [001], in 105.6 Å² and 238 atoms; the film is strained by +0.1% and −1.9% in the plane and +0.7% along its normal", "values": {"valence_offset_eV": 0.63, "conduction_offset_eV": 2.55, "work_of_separation_J_per_m2": 0.64, "shortest_distance_across_A": 2.32, "interface_dipole_eV": -1.86, "alignment": "staggered (type II), with the lower conduction edge in CdSe and the higher valence edge in CaMg₂N₂"}, "standard_errors": {"valence_offset_eV": 0.2, "conduction_offset_eV": 0.2, "interface_dipole_eV": 0.2}, "definitions": {"valence_offset_eV": "The film's valence edge less the substrate's.", "conduction_offset_eV": "The film's conduction edge less the substrate's.", "work_of_separation_J_per_m2": "The energy to part the interface into two relaxed slabs, with the film still strained.", "shortest_distance_across_A": "The shortest distance between an atom of the substrate and one of the film.", "interface_dipole_eV": "How far joining raises the film's levels against the substrate's, from where a common vacuum level puts them.", "standard_errors": "Rough allowances for tied endings, a field in a slab, charge in r²SCAN's bands or a semimetal's gap on the k-mesh. They aren't statistical, and leave out the method's own error."}, "search": ["the learned potential PET-MAD, with D3's dispersion, relaxed 32 placings, and has a work of separation of 0.79 J/m² for this one", "CdSe ends, before relaxing and in one cell of its face, in CdSe, CdSe at 2.2 Å", "CaMg₂N₂ ends, before relaxing and in one cell of its face, in Mg, N at 0.6 Å, Ca at 2.2 Å"], "other_endings": [], "bonding": "shortest distance across 2.32 Å (N–Cd, the film's atom first); contacts within 1.17 times their covalent radii and 0.7 Å of both atoms' shortest: N–Cd 2.8 per nm² at 2.32–2.35 Å, Mg–Se 3.8 per nm² at 2.61–2.73 Å, Mg–Cd 4.7 per nm² at 2.85–2.96 Å", "structure": {"cell_A": [[0.0, 6.111, 0.0], [-17.284, 0.0, 0.0], [0.0, 0.0, 53.76]], "symbols": "Cd Se Cd Se Cd Se Cd Se Cd Se Cd Se Cd Se Cd Se Cd Se Cd Se Cd Se Cd Se Cd Se Cd Se Cd Se Cd Se Cd Se Cd Se Cd Se Cd Se Cd Se Cd Se Cd Se Cd Se Cd Se Cd Se Cd Se Cd Se Cd Se Cd Se Cd Se Cd Se Cd Se Cd Se Cd Se Cd Se Cd Se Cd Se Cd Se Cd Se Cd Se Cd Se Cd Se Cd Se Mg N Ca N Mg Mg N Ca N Mg Mg N Ca N Mg Mg N Ca N Mg Mg N Ca N Mg Mg N Ca N Mg Mg N Ca N Mg Mg N Ca N Mg Mg N Ca N Mg Mg N Ca N Mg Mg N Ca N Mg Mg N Ca N Mg Mg N Ca N Mg Mg N Ca N Mg Mg N Ca N Mg Mg N Ca N Mg Mg N Ca N Mg Mg N Ca N Mg Mg N Ca N Mg Mg N Ca N Mg Mg N Ca N Mg Mg N Ca N Mg Mg N Ca N Mg Mg N Ca N Mg Mg N Ca N Mg Mg N Ca N Mg Mg N Ca N Mg Mg N Ca N Mg Mg N Ca N Mg Mg N Ca N Mg", "substrate_atoms": 88, "positions_from_the_learned_potential_A": [[-12.96, 0.48, 7.26], [-10.8, 1.69, 6.53], [-10.8, 3.07, 8.76], [-12.96, 4.6, 8.93], [-12.96, 0.04, 11.08], [-10.8, 1.57, 10.99], [-10.8, 3.06, 13.19], [-12.96, 4.58, 13.19], [-12.96, 0.0, 15.35], [-10.8, 1.53, 15.35], [-10.8, 3.06, 17.51], [-12.96, 4.58, 17.51], [-12.96, 0.0, 19.67], [-10.8, 1.53, 19.67], [-10.8, 3.06, 21.83], [-12.96, 4.58, 21.83], [-12.97, 6.07, 23.98], [-10.82, 1.52, 24.0], [-10.67, 3.08, 26.13], [-12.97, 4.42, 26.11], [-12.98, 0.41, 27.63], [-10.63, 1.36, 28.12], [-8.64, 0.48, 7.26], [-6.48, 1.69, 6.53], [-6.48, 3.07, 8.76], [-8.64, 4.6, 8.93], [-8.64, 0.04, 11.08], [-6.48, 1.57, 10.99], [-6.48, 3.06, 13.19], [-8.64, 4.58, 13.19], [-8.64, 0.0, 15.35], [-6.48, 1.53, 15.35], [-6.48, 3.06, 17.51], [-8.64, 4.58, 17.51], [-8.64, 0.0, 19.67], [-6.48, 1.53, 19.67], [-6.48, 3.06, 21.83], [-8.64, 4.58, 21.83], [-8.67, 0.0, 23.98], [-6.49, 1.51, 23.96], [-6.44, 3.09, 26.01], [-8.56, 4.64, 26.22], [-8.25, 5.97, 28.47], [-6.35, 1.76, 28.27], [-4.32, 0.48, 7.26], [-2.15, 1.69, 6.53], [-2.16, 3.07, 8.76], [-4.32, 4.6, 8.93], [-4.32, 0.04, 11.08], [-2.16, 1.57, 10.99], [-2.16, 3.06, 13.19], [-4.32, 4.58, 13.19], [-4.32, 0.0, 15.35], [-2.16, 1.53, 15.35], [-2.16, 3.06, 17.51], [-4.32, 4.58, 17.51], [-4.32, 0.0, 19.67], [-2.16, 1.53, 19.67], [-2.16, 3.06, 21.83], [-4.32, 4.58, 21.83], [-4.33, 0.01, 23.97], [-2.16, 1.51, 23.95], [-2.21, 3.09, 26.01], [-4.33, 4.67, 26.2], [-4.34, 6.01, 28.45], [-2.33, 1.77, 28.26], [-17.28, 0.48, 7.26], [-15.12, 1.69, 6.53], [-15.12, 3.07, 8.76], [-17.28, 4.6, 8.93], [-17.28, 0.04, 11.08], [-15.12, 1.57, 10.99], [-15.12, 3.06, 13.19], [0.0, 4.58, 13.19], [0.0, 0.0, 15.35], [-15.12, 1.53, 15.35], [-15.12, 3.06, 17.51], [0.0, 4.58, 17.51], [0.0, 0.0, 19.67], [-15.12, 1.53, 19.67], [-15.12, 3.06, 21.83], [0.0, 4.58, 21.83], [-17.26, 0.01, 23.98], [-15.12, 1.53, 24.0], [-15.27, 3.08, 26.14], [-0.09, 4.64, 26.22], [-0.45, 5.96, 28.46], [-15.33, 1.35, 28.12], [-0.89, 5.64, 47.23], [-16.45, 4.61, 46.63], [-16.44, 0.55, 45.02], [-0.89, 5.67, 43.39], [-16.45, 4.64, 42.84], [-0.89, 5.68, 41.14], [-16.45, 4.65, 40.57], [-16.45, 0.58, 38.95], [-0.89, 5.68, 37.32], [-16.45, 4.65, 36.76], [-0.89, 5.7, 35.05], [-16.46, 4.66, 34.53], [-16.38, 0.63, 32.83], [-0.8, 5.7, 30.75], [-16.3, 4.59, 30.67], [-4.35, 5.64, 47.23], [-2.62, 4.61, 46.63], [-2.61, 0.55, 45.02], [-4.35, 5.67, 43.39], [-2.62, 4.64, 42.84], [-4.35, 5.68, 41.14], [-2.62, 4.65, 40.57], [-2.62, 0.58, 38.95], [-4.35, 5.68, 37.32], [-2.62, 4.65, 36.76], [-4.35, 5.7, 35.06], [-2.62, 4.69, 34.49], [-2.62, 0.69, 32.85], [-4.34, 5.72, 30.79], [-2.57, 4.58, 30.56], [-2.62, 2.58, 47.23], [-0.89, 1.56, 46.63], [-0.88, 3.61, 45.02], [-2.62, 2.62, 43.39], [-0.89, 1.59, 42.84], [-2.62, 2.63, 41.14], [-0.89, 1.59, 40.57], [-0.89, 3.64, 38.95], [-2.62, 2.63, 37.32], [-0.89, 1.6, 36.76], [-2.62, 2.65, 35.05], [-0.91, 1.6, 34.49], [-0.86, 3.61, 32.91], [-2.63, 2.69, 31.51], [-0.91, 1.79, 30.57], [-7.8, 5.64, 47.23], [-6.07, 4.61, 46.63], [-6.07, 0.55, 45.02], [-7.8, 5.67, 43.39], [-6.07, 4.64, 42.84], [-7.8, 5.68, 41.14], [-6.08, 4.65, 40.57], [-6.08, 0.58, 38.95], [-7.8, 5.68, 37.32], [-6.08, 4.65, 36.76], [-7.81, 5.7, 35.05], [-6.07, 4.69, 34.49], [-6.08, 0.7, 32.87], [-7.89, 5.71, 30.77], [-6.12, 4.58, 30.56], [-6.08, 2.58, 47.23], [-4.35, 1.56, 46.63], [-4.34, 3.61, 45.02], [-6.07, 2.62, 43.39], [-4.35, 1.59, 42.84], [-6.08, 2.63, 41.14], [-4.35, 1.59, 40.57], [-4.35, 3.64, 38.95], [-6.08, 2.63, 37.32], [-4.35, 1.6, 36.76], [-6.07, 2.65, 35.05], [-4.35, 1.6, 34.47], [-4.35, 3.66, 32.9], [-6.07, 2.7, 31.51], [-4.35, 1.82, 30.56], [-11.26, 5.64, 47.23], [-9.53, 4.61, 46.63], [-9.53, 0.55, 45.02], [-11.26, 5.67, 43.39], [-9.53, 4.64, 42.84], [-11.26, 5.68, 41.14], [-9.53, 4.65, 40.57], [-9.53, 0.58, 38.95], [-11.26, 5.68, 37.32], [-9.53, 4.65, 36.76], [-11.26, 5.68, 35.05], [-9.52, 4.66, 34.53], [-9.6, 0.63, 32.82], [-11.28, 5.69, 31.38], [-9.68, 4.59, 30.67], [-9.53, 2.58, 47.23], [-7.8, 1.56, 46.63], [-7.8, 3.61, 45.02], [-9.53, 2.62, 43.39], [-7.8, 1.59, 42.84], [-9.53, 2.63, 41.14], [-7.8, 1.59, 40.57], [-7.8, 3.64, 38.95], [-9.53, 2.63, 37.32], [-7.8, 1.6, 36.76], [-9.53, 2.62, 35.06], [-7.78, 1.6, 34.49], [-7.84, 3.61, 32.91], [-9.52, 2.65, 31.42], [-7.78, 1.8, 30.58], [-14.72, 5.64, 47.23], [-12.99, 4.61, 46.63], [-12.98, 0.55, 45.02], [-14.72, 5.67, 43.39], [-12.99, 4.64, 42.84], [-14.72, 5.68, 41.14], [-12.99, 4.65, 40.57], [-12.99, 0.58, 38.95], [-14.72, 5.68, 37.32], [-12.99, 4.65, 36.76], [-14.72, 5.68, 35.05], [-12.99, 4.64, 34.56], [-12.99, 0.61, 32.85], [-14.69, 5.69, 31.38], [-12.99, 4.64, 30.73], [-12.99, 2.58, 47.23], [-11.26, 1.56, 46.63], [-11.25, 3.61, 45.02], [-12.99, 2.62, 43.39], [-11.26, 1.59, 42.84], [-12.99, 2.63, 41.14], [-11.26, 1.59, 40.57], [-11.26, 3.64, 38.95], [-12.99, 2.63, 37.32], [-11.26, 1.6, 36.76], [-12.99, 2.62, 35.07], [-11.25, 1.59, 34.53], [-11.28, 3.63, 32.91], [-12.99, 2.64, 31.36], [-11.26, 1.64, 30.61], [-16.45, 2.58, 47.23], [-14.72, 1.56, 46.63], [-14.71, 3.61, 45.02], [-16.44, 2.62, 43.39], [-14.72, 1.59, 42.84], [-16.45, 2.63, 41.14], [-14.72, 1.59, 40.57], [-14.72, 3.64, 38.95], [-16.45, 2.63, 37.32], [-14.72, 1.6, 36.76], [-16.44, 2.63, 35.06], [-14.73, 1.59, 34.54], [-14.69, 3.63, 32.91], [-16.46, 2.65, 31.42], [-14.72, 1.64, 30.61]], "relaxed_positions_A": [[-12.96, 0.48, 7.26], [-10.8, 1.69, 6.53], [-10.8, 3.07, 8.76], [-12.96, 4.6, 8.93], [-12.96, 0.04, 11.08], [-10.8, 1.57, 10.99], [-10.8, 3.06, 13.19], [-12.96, 4.58, 13.19], [-12.96, 0.0, 15.35], [-10.8, 1.53, 15.35], [-10.8, 3.06, 17.51], [-12.96, 4.58, 17.51], [-12.96, 0.0, 19.67], [-10.8, 1.53, 19.67], [-10.8, 3.06, 21.83], [-12.96, 4.58, 21.83], [-12.97, 6.08, 23.99], [-10.82, 1.52, 23.98], [-10.67, 3.06, 26.15], [-12.97, 4.4, 26.07], [-12.98, 0.37, 27.62], [-10.64, 1.32, 28.11], [-8.64, 0.48, 7.26], [-6.48, 1.69, 6.53], [-6.48, 3.07, 8.76], [-8.64, 4.6, 8.93], [-8.64, 0.04, 11.08], [-6.48, 1.57, 10.99], [-6.48, 3.06, 13.19], [-8.64, 4.58, 13.19], [-8.64, 0.0, 15.35], [-6.48, 1.53, 15.35], [-6.48, 3.06, 17.51], [-8.64, 4.58, 17.51], [-8.64, 0.0, 19.67], [-6.48, 1.53, 19.67], [-6.48, 3.06, 21.83], [-8.64, 4.58, 21.83], [-8.67, -0.0, 24.0], [-6.5, 1.5, 23.94], [-6.44, 3.08, 26.01], [-8.57, 4.63, 26.21], [-8.24, 5.96, 28.48], [-6.36, 1.76, 28.25], [-4.32, 0.48, 7.26], [-2.15, 1.69, 6.53], [-2.16, 3.07, 8.76], [-4.32, 4.6, 8.93], [-4.32, 0.04, 11.08], [-2.16, 1.57, 10.99], [-2.16, 3.06, 13.19], [-4.32, 4.58, 13.19], [-4.32, 0.0, 15.35], [-2.16, 1.53, 15.35], [-2.16, 3.06, 17.51], [-4.32, 4.58, 17.51], [-4.32, 0.0, 19.67], [-2.16, 1.53, 19.67], [-2.16, 3.06, 21.83], [-4.32, 4.58, 21.83], [-4.33, 0.01, 23.99], [-2.16, 1.5, 23.93], [-2.22, 3.08, 26.01], [-4.33, 4.67, 26.19], [-4.34, 6.03, 28.46], [-2.31, 1.76, 28.25], [-17.28, 0.48, 7.26], [-15.12, 1.69, 6.53], [-15.12, 3.07, 8.76], [-17.28, 4.6, 8.93], [-17.28, 0.04, 11.08], [-15.12, 1.57, 10.99], [-15.12, 3.06, 13.19], [0.0, 4.58, 13.19], [0.0, 0.0, 15.35], [-15.12, 1.53, 15.35], [-15.12, 3.06, 17.51], [0.0, 4.58, 17.51], [0.0, 0.0, 19.67], [-15.12, 1.53, 19.67], [-15.12, 3.06, 21.83], [0.0, 4.58, 21.83], [-17.26, -0.0, 24.0], [-15.12, 1.52, 23.98], [-15.28, 3.06, 26.15], [-0.09, 4.63, 26.21], [-0.44, 5.96, 28.48], [-15.32, 1.32, 28.11], [-0.89, 5.64, 47.26], [-16.44, 4.61, 46.66], [-16.44, 0.55, 45.05], [-0.89, 5.68, 43.42], [-16.44, 4.64, 42.87], [-0.89, 5.68, 41.17], [-16.44, 4.65, 40.61], [-16.44, 0.59, 38.98], [-0.89, 5.69, 37.35], [-16.44, 4.65, 36.79], [-0.88, 5.7, 35.07], [-16.46, 4.66, 34.53], [-16.36, 0.63, 32.85], [-0.81, 5.7, 30.76], [-16.3, 4.59, 30.68], [-4.35, 5.64, 47.26], [-2.62, 4.61, 46.66], [-2.61, 0.55, 45.05], [-4.34, 5.68, 43.42], [-2.62, 4.64, 42.87], [-4.35, 5.68, 41.17], [-2.62, 4.65, 40.61], [-2.62, 0.59, 38.98], [-4.35, 5.69, 37.35], [-2.62, 4.65, 36.79], [-4.35, 5.7, 35.08], [-2.62, 4.69, 34.5], [-2.61, 0.69, 32.88], [-4.34, 5.72, 30.78], [-2.57, 4.57, 30.56], [-2.62, 2.58, 47.26], [-0.89, 1.56, 46.66], [-0.88, 3.61, 45.05], [-2.62, 2.62, 43.42], [-0.89, 1.59, 42.87], [-2.62, 2.63, 41.17], [-0.89, 1.6, 40.61], [-0.89, 3.64, 38.98], [-2.62, 2.63, 37.35], [-0.89, 1.6, 36.79], [-2.62, 2.65, 35.07], [-0.91, 1.6, 34.5], [-0.86, 3.6, 32.93], [-2.63, 2.69, 31.52], [-0.91, 1.8, 30.58], [-7.8, 5.64, 47.26], [-6.07, 4.61, 46.66], [-6.07, 0.55, 45.05], [-7.8, 5.68, 43.42], [-6.07, 4.64, 42.87], [-7.8, 5.68, 41.17], [-6.07, 4.65, 40.61], [-6.07, 0.59, 38.98], [-7.8, 5.69, 37.35], [-6.07, 4.65, 36.79], [-7.81, 5.7, 35.07], [-6.07, 4.69, 34.5], [-6.09, 0.69, 32.88], [-7.88, 5.71, 30.76], [-6.12, 4.57, 30.57], [-6.07, 2.58, 47.26], [-4.35, 1.56, 46.66], [-4.34, 3.61, 45.05], [-6.07, 2.62, 43.42], [-4.34, 1.59, 42.87], [-6.07, 2.63, 41.17], [-4.35, 1.6, 40.61], [-4.35, 3.64, 38.98], [-6.07, 2.63, 37.35], [-4.35, 1.6, 36.79], [-6.07, 2.65, 35.07], [-4.35, 1.6, 34.48], [-4.35, 3.65, 32.92], [-6.06, 2.69, 31.52], [-4.35, 1.82, 30.58], [-11.26, 5.64, 47.26], [-9.53, 4.61, 46.66], [-9.52, 0.55, 45.05], [-11.26, 5.68, 43.42], [-9.53, 4.64, 42.87], [-11.26, 5.68, 41.17], [-9.53, 4.65, 40.61], [-9.53, 0.59, 38.98], [-11.26, 5.69, 37.35], [-9.53, 4.65, 36.79], [-11.26, 5.68, 35.08], [-9.51, 4.66, 34.53], [-9.61, 0.63, 32.85], [-11.28, 5.69, 31.4], [-9.68, 4.59, 30.68], [-9.53, 2.58, 47.26], [-7.8, 1.56, 46.66], [-7.8, 3.61, 45.05], [-9.53, 2.62, 43.42], [-7.8, 1.59, 42.87], [-9.53, 2.63, 41.17], [-7.8, 1.6, 40.61], [-7.8, 3.64, 38.98], [-9.53, 2.63, 37.35], [-7.8, 1.6, 36.79], [-9.54, 2.63, 35.08], [-7.78, 1.6, 34.5], [-7.84, 3.61, 32.93], [-9.52, 2.65, 31.43], [-7.78, 1.8, 30.59], [-14.72, 5.64, 47.26], [-12.99, 4.61, 46.66], [-12.98, 0.55, 45.05], [-14.72, 5.68, 43.42], [-12.99, 4.64, 42.87], [-14.72, 5.68, 41.17], [-12.99, 4.65, 40.61], [-12.99, 0.59, 38.98], [-14.72, 5.69, 37.35], [-12.99, 4.65, 36.79], [-14.71, 5.68, 35.08], [-12.99, 4.64, 34.57], [-12.99, 0.61, 32.86], [-14.69, 5.69, 31.4], [-12.99, 4.65, 30.74], [-12.99, 2.58, 47.26], [-11.26, 1.56, 46.66], [-11.25, 3.61, 45.05], [-12.99, 2.62, 43.42], [-11.26, 1.59, 42.87], [-12.99, 2.63, 41.17], [-11.26, 1.6, 40.61], [-11.26, 3.64, 38.98], [-12.99, 2.63, 37.35], [-11.26, 1.6, 36.79], [-12.99, 2.62, 35.09], [-11.25, 1.59, 34.54], [-11.28, 3.64, 32.93], [-12.99, 2.64, 31.38], [-11.26, 1.64, 30.62], [-16.44, 2.58, 47.26], [-14.72, 1.56, 46.66], [-14.71, 3.61, 45.05], [-16.44, 2.62, 43.42], [-14.72, 1.59, 42.87], [-16.44, 2.63, 41.17], [-14.72, 1.6, 40.61], [-14.72, 3.64, 38.98], [-16.44, 2.63, 37.35], [-14.72, 1.6, 36.79], [-16.44, 2.63, 35.08], [-14.73, 1.59, 34.54], [-14.69, 3.64, 32.93], [-16.46, 2.65, 31.43], [-14.71, 1.64, 30.62]], "largest_force_eV_per_A": 0.045}, "notes_on_the_results": {"warnings": ["In r²SCAN's narrower gaps the two crystals' bands overlap, so charge that passes between them may make the offsets too small."]}, "run_times": ["structure search with the learned potential PET-MAD and D3 (238 atoms): 398 s on 16 vCPUs (AMD EPYC).", "r²SCAN+rVV10 potentials and edges of a bulk crystal in our DFT code, 2 runs (2 to 5 atoms): 5 to 6 s each on 16 vCPUs (AMD EPYC, Intel Xeon).", "HSE06 band edges of a bulk crystal in our DFT code, 2 runs (2 to 5 atoms): 5 to 11 s each on 16 vCPUs (AMD EPYC, Intel Xeon).", "r²SCAN+rVV10 relaxation of a slab in our DFT code, 3 runs (88 to 238 atoms): 201 to 2,750 s each on 16 vCPUs (AMD EPYC, Intel Xeon).", "r²SCAN+rVV10 single point of a slab in our DFT code, 3 runs (88 to 238 atoms): 106 to 997 s each on 16 vCPUs (AMD EPYC, Intel Xeon)."]}